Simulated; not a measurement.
{"formula": "La3BiO3", "space_group": "C2/m", "property": "band gap", "method": {"name": "HSE06, without phonons or spin–orbit coupling, but for the values that name the coupling", "program": "dft", "known_error": "In our tests on 56 compounds of Tl, Pb or Bi, HSE06 without spin–orbit coupling missed the measured gap by 0.5 eV on average, and was usually too wide."}, "notes": ["HSE06's band edges were sought on its k-mesh, at points where the ground state's bands lie at or near their edges, and where its own levels pointed to a narrower gap. So a place that symmetry doesn't fix is usually taken from those bands, and is only rough.", "The change that spin–orbit coupling makes to the gap is from HSE06 made self-consistent with it.", "In our tests on 16 gaps under 4 eV, HSE06 with the coupling was 0.2 eV narrower than measured on average, and it can be 1 eV narrower in an ionic crystal.", "Coordinates of k are in the reciprocal axes of the conventional cell."], "values": {"band_gap_eV": 1.07, "gap_type": "indirect", "valence_top_at": "Γ", "conduction_bottom_at": "near k = (1, 0.22, 0)", "least_direct_gap_eV": 1.27, "least_direct_gap_at": "zone-boundary point k = (1, 0, 0)", "band_gap_with_spin_orbit_eV": 0.89, "least_direct_gap_with_spin_orbit_eV": 1.14}, "structure": {"cell": {"a": 13.94, "b": 4.163, "c": 12.413, "beta": 118.75}, "sites": [["La", "4i", 0.1206, 0, 0.4426], ["La", "4i", 0.1284, 0, 0.9024], ["La", "4i", 0.3487, 0, 0.7951], ["Bi", "4i", 0.3772, 0, 0.3171], ["O", "4i", 0.0633, 0, 0.2007], ["O", "4i", 0.3105, 0, 0.5897], ["O", "4i", 0.3405, 0, 0.9885]], "relaxed_in": "r²SCAN", "starting_structure": "a guess, made by putting other elements into another crystal's structure, and relaxing or resizing it with learned potentials"}, "ground_state": {"method": "r²SCAN", "program": "dft", "energy_above_hull_meV_per_atom": 0, "band_gap_eV": 0.83, "band_gap_with_spin_orbit_eV": 0.68, "magnetic_order": "none"}, "run_times": {"this_property": ["HSE06 single point with band energies, 2 runs (14 atoms): 56 s (24 k-points, bands at 1 k-point) and 3.5 min (54 k-points, bands at 3 k-points) on 16 vCPUs (AMD EPYC).", "HSE06+SOC single point with band energies (14 atoms, 24 k-points, bands at 1 k-point): 12 min on 32 vCPUs (AMD EPYC).", "Together these used 7.4 vCPU-hours."]}}